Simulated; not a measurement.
{"material": "Fm-3m BaS(100) on Pmc2₁ ScAlN₂(010) [wurtzite (10-10)]", "family": "junctions of semiconductors and insulators", "design": {"substrate": "ScAlN2", "film": "BaS", "fit": 1}, "method": "One abrupt interface between two stoichiometric slabs in vacuum, at 0 K, with the film strained to the substrate. Indices are on the axes of each space group's standard setting. Each crystal was relaxed beforehand in r²SCAN+rVV10 in VASP. The learned potential PET-MAD ranked its faces and endings, and with D3 chose the arrangement, and but for magnetic metals and some other magnets set the film's thinning and inner displacements and each slab's far face, which DFT holds as they are. r²SCAN+rVV10 in our DFT code (PAW, 480 eV, dipole correction) relaxed up to 6 Å on each side of the interface, and the same atoms of each slab alone, for up to three pairs of endings. The values are those of the pair with the highest work of separation less the cost of its two cuts, which is the potential's less what the bare slabs gain in DFT. Band edges are those of the unstrained bulk crystals in HSE06, plus any spin–orbit shift from r²SCAN in VASP, lined up by the atoms' potentials in each slab's middle, and followed to the interface along any field there.", "check_against_measurements": {"summary": "The valence offsets were compared with published measurements on 103 pairs, whatever face was measured, and the conduction offsets on 40, many of them derived from measured gaps. They were 0.91 and 0.93 eV off (root mean square). Half of the valence offsets were within 0.38 eV, but 19 missed by over 1 eV, and the worst by 3.9 eV. Sorted afterwards, those with a face that is said to be made neutral by a partly filled plane, or with a warning of a field, did no better than predicting no change, and those with a gap of over 6 eV were about 1.2 eV off. The work and the dipole are unchecked. About a fifth of the library was added after this comparison: most of its magnets, ordered alloys and semimetals, every crystal of over 24 atoms, and those with Pr, Nd or a noble gas.", "properties": {"valence offset": {"bar": "missed, with a mean error in a change of 0.92 eV, against a bar of 0.35 and 1.76 for predicting no change", "least_change_taken_as_resolved": "0.95 eV"}, "conduction offset": {"bar": "missed, with a mean error in a change of 0.70 eV, against a bar of 0.35 and 1.42 for predicting no change", "least_change_taken_as_resolved": "0.95 eV"}}}, "known_limit": "Our DFT code often warns that a k-mesh, which is shifted off Γ, lacks the crystal's symmetry. For 107 bulk crystals with that warning, the HSE06 gaps were within 0.1 eV of VASP's. Its effect on the slabs is untested.", "warnings": ["Under this face, ScAlN₂'s ordered cell has planes with unlike shares of Sc and Al, where a random alloy's are alike. So its bare levels and the values belong to this ordering and ending, and needn't be the alloy's.", "ScAlN₂ is a small ordered cell, which stands for a crystal whose mixed atoms are usually disordered. Its gap and band edges may differ from a random one's by a few tenths of an eV.", "Nothing tests how far the two crystals would react in time, or whether this interface could be grown. Other faces, endings or oxygen contents can give very different values."], "substrate": {"formula": "ScAlN2", "space_group": "Pmc2_1", "lattice_lengths_A": [3.322, 5.916, 4.934], "face": "(010)", "cells_in_the_ending": 1, "outer_planes_before_relaxing": "ScN, AlN at 1.0 Å, AlN at 2.8 Å", "on_the_relaxed_bare_face": "each element's outermost atom lies at a depth of 0.0 Å for Sc, 0.0 Å for N and 0.9 Å for Al", "hse06_gap_eV": 4.21, "r2scan_rvv10_gap_without_spin_orbit_coupling_eV": 3.37, "spin_orbit_coupling_included": false, "bare_ionisation_energy_eV": 4.51, "bare_electron_affinity_eV": 0.3}, "film": {"formula": "BaS", "space_group": "Fm-3m", "lattice_lengths_A": [6.388, 6.388, 6.388], "face": "(100)", "cells_in_the_ending": 1, "outer_planes_before_relaxing": "BaS, BaS at 3.2 Å", "on_the_relaxed_bare_face": "each element's outermost atom lies at a depth of 0.0 Å for S and 0.0 Å for Ba", "note": "The lattice lengths are the unstrained crystal's, and the bare levels the strained film's.", "hse06_gap_eV": 3.07, "r2scan_rvv10_gap_without_spin_orbit_coupling_eV": 2.5, "spin_orbit_coupling_included": true, "bare_ionisation_energy_eV": 5.18, "bare_electron_affinity_eV": 2.11}, "fit": "3 cells of BaS(100) on 4 of ScAlN₂(010), with [001] along [100], in 65.6 Å² and 164 atoms; the film is strained by +4.0% and +3.0% in the plane and −1.1% along its normal", "values": {"valence_offset_eV": -0.78, "conduction_offset_eV": -1.93, "work_of_separation_J_per_m2": 0.91, "shortest_distance_across_A": 2.84, "interface_dipole_eV": -0.12, "alignment": "staggered (type II), with the lower conduction edge in BaS and the higher valence edge in ScAlN₂"}, "standard_errors": {}, "definitions": {"valence_offset_eV": "The film's valence edge less the substrate's.", "conduction_offset_eV": "The film's conduction edge less the substrate's.", "work_of_separation_J_per_m2": "The energy to part the interface into two relaxed slabs, with the film still strained.", "shortest_distance_across_A": "The shortest distance between an atom of the substrate and one of the film.", "interface_dipole_eV": "How far joining raises the film's levels against the substrate's, from where a common vacuum level puts them."}, "search": ["the learned potential PET-MAD, with D3's dispersion, relaxed 32 placings, and has a work of separation of 0.97 J/m² for this one", "ScAlN₂ ends, before relaxing and in one cell of its face, in ScN, AlN at 1.0 Å, AlN at 2.8 Å", "BaS ends, before relaxing and in one cell of its face, in BaS, BaS at 3.2 Å", "ScAlN₂'s indices are on its ordered cell's axes, and its (010) is the (10-10) face of its parent wurtzite"], "other_endings": [], "bonding": "shortest distance across 2.84 Å (S–Sc, the film's atom first); contacts within 1.17 times their covalent radii and 0.7 Å of both atoms' shortest: S–Sc 9.2 per nm² at 2.84–3.05 Å, Ba–N 9.2 per nm² at 2.98–3.09 Å, Ba–Sc 9.2 per nm² at 3.21–3.47 Å, Ba–Al 4.6 per nm² at 3.35–3.52 Å", "structure": {"cell_A": [[-6.643, 0.0, 0.0], [-3.322, -9.868, 0.0], [0.0, 0.0, 53.76]], "symbols": "Sc N Al N N Al N Sc Sc N Al N N Al N Sc Sc N Al N N Al N Sc Sc N Al N N Al N Sc Sc N Al N N Al N Sc Sc N Al N N Al N Sc Sc N Al N N Al N Sc Sc N Al N N Al N Sc Sc N Al N N Al N Sc Sc N Al N N Al N Sc Sc N Al N N Al N Sc Sc N Al N N Al N Sc Sc N Al N N Al N Sc Sc N Al N N Al N Sc Sc N Al N N Al N Sc Sc N Al N N Al N Sc Ba S Ba S Ba S Ba S Ba S Ba S Ba S Ba S Ba S Ba S Ba S Ba S Ba S Ba S Ba S Ba S Ba S Ba S", "substrate_atoms": 128, "positions_from_the_learned_potential_A": [[-6.65, -4.96, 7.11], [-6.65, -2.07, 7.14], [-4.99, -2.5, 7.98], [-4.99, -4.42, 8.12], [-4.99, -1.96, 9.79], [-4.99, -0.09, 9.91], [-6.65, -4.63, 10.81], [-6.65, -2.46, 10.86], [-6.64, -4.93, 12.93], [-6.64, -2.16, 12.98], [-4.98, -2.56, 13.91], [-4.98, -4.44, 14.03], [-4.98, -1.97, 15.68], [-4.98, -0.09, 15.8], [-6.64, -4.63, 16.72], [-6.64, -2.46, 16.77], [-6.64, -4.93, 18.85], [-6.64, -2.16, 18.89], [-4.98, -2.56, 19.82], [-4.98, -4.44, 19.94], [-4.98, -1.97, 21.59], [-4.98, -0.09, 21.71], [-6.64, -4.63, 22.64], [-6.64, -2.46, 22.69], [-6.63, -4.94, 24.76], [-6.62, -2.18, 24.79], [-4.98, -2.58, 25.75], [-4.98, -4.46, 25.88], [-4.98, -1.96, 27.55], [-4.98, -0.06, 27.65], [-6.65, -4.47, 28.57], [-6.75, -2.36, 28.47], [-3.33, -4.96, 7.11], [-3.33, -2.07, 7.14], [-1.67, -2.5, 7.98], [-1.67, -4.42, 8.12], [-1.67, -1.96, 9.79], [-1.67, -0.09, 9.91], [-3.33, -4.63, 10.81], [-3.33, -2.46, 10.86], [-3.32, -4.93, 12.93], [-3.32, -2.16, 12.98], [-1.66, -2.56, 13.91], [-1.66, -4.44, 14.03], [-1.66, -1.97, 15.68], [-1.66, -0.09, 15.8], [-3.32, -4.63, 16.72], [-3.32, -2.46, 16.77], [-3.32, -4.93, 18.85], [-3.32, -2.16, 18.89], [-1.66, -2.56, 19.82], [-1.66, -4.44, 19.94], [-1.66, -1.97, 21.59], [-1.66, -0.09, 21.71], [-3.32, -4.63, 22.64], [-3.32, -2.46, 22.69], [-3.33, -4.94, 24.76], [-3.34, -2.18, 24.79], [-1.66, -2.59, 25.62], [-1.66, -4.46, 25.83], [-1.65, -1.92, 27.32], [-1.66, -0.02, 27.48], [-3.31, -4.47, 28.57], [-3.2, -2.35, 28.47], [-3.33, -0.03, 7.11], [-6.65, -7.01, 7.14], [-4.99, -7.44, 7.98], [-4.99, -9.36, 8.12], [-4.99, -6.9, 9.79], [-4.99, -5.02, 9.91], [-6.65, -9.56, 10.81], [-6.65, -7.4, 10.86], [-6.64, -9.86, 12.93], [-6.64, -7.09, 12.98], [-4.98, -7.49, 13.91], [-4.98, -9.37, 14.03], [-4.98, -6.9, 15.68], [-4.98, -5.03, 15.8], [-6.64, -9.56, 16.72], [-6.64, -7.4, 16.77], [-6.64, -9.86, 18.85], [-6.64, -7.09, 18.89], [-4.98, -7.49, 19.82], [-4.98, -9.37, 19.94], [-4.98, -6.9, 21.59], [-4.98, -5.03, 21.71], [-6.64, -9.56, 22.64], [-6.64, -7.4, 22.69], [-6.66, -9.86, 24.74], [-6.65, -7.08, 24.82], [-4.98, -7.45, 25.73], [-4.98, -9.32, 25.73], [-4.98, -6.92, 27.55], [-4.98, -5.0, 27.7], [-6.57, -9.59, 28.45], [-6.63, -7.52, 28.64], [-6.65, -0.03, 7.11], [-3.33, -7.01, 7.14], [-8.31, -7.44, 7.98], [-8.31, -9.36, 8.12], [-8.31, -6.9, 9.79], [-8.31, -5.02, 9.91], [-3.33, -9.56, 10.81], [-3.33, -7.4, 10.86], [-3.32, -9.86, 12.93], [-3.32, -7.09, 12.98], [-8.3, -7.49, 13.91], [-8.3, -9.37, 14.03], [-8.3, -6.9, 15.68], [-8.3, -5.03, 15.8], [-3.32, -9.56, 16.72], [-3.32, -7.4, 16.77], [-3.32, -9.86, 18.85], [-3.32, -7.09, 18.89], [-8.3, -7.49, 19.82], [-8.3, -9.37, 19.94], [-8.3, -6.9, 21.59], [-8.3, -5.03, 21.71], [-3.32, -9.56, 22.64], [-3.32, -7.4, 22.69], [-9.94, -9.86, 24.74], [-3.31, -7.08, 24.82], [-8.3, -7.46, 25.77], [-8.3, -9.35, 25.86], [-8.3, -6.89, 27.6], [-8.3, -4.96, 27.65], [-3.39, -9.58, 28.45], [-3.32, -7.51, 28.65], [-1.64, -2.7, 46.63], [-4.96, -2.69, 46.65], [-4.95, -2.69, 43.55], [-1.64, -2.69, 43.55], [-1.64, -2.69, 40.37], [-4.96, -2.69, 40.37], [-4.96, -2.69, 37.22], [-1.64, -2.69, 37.22], [-1.64, -2.67, 34.11], [-4.96, -2.78, 33.93], [-4.96, -3.49, 30.89], [-1.65, -2.49, 30.85], [-4.96, -5.98, 46.63], [-8.28, -5.98, 46.65], [-8.28, -5.98, 43.55], [-4.96, -5.98, 43.55], [-4.96, -5.98, 40.37], [-8.28, -5.98, 40.37], [-8.28, -5.98, 37.22], [-4.96, -5.98, 37.22], [-4.96, -6.09, 34.11], [-8.28, -5.86, 34.09], [-8.28, -5.53, 30.95], [-4.98, -6.43, 30.94], [-8.28, -9.27, 46.63], [-4.96, -9.27, 46.65], [-4.95, -9.27, 43.55], [-8.28, -9.27, 43.55], [-8.28, -9.27, 40.37], [-4.96, -9.27, 40.37], [-4.96, -9.27, 37.22], [-8.28, -9.27, 37.22], [-8.28, -9.19, 33.94], [-4.96, -9.32, 34.11], [-4.97, -9.43, 30.97], [-8.3, -8.46, 30.95]], "relaxed_positions_A": [[-6.65, -4.96, 7.11], [-6.65, -2.07, 7.14], [-4.99, -2.5, 7.98], [-4.99, -4.42, 8.12], [-4.99, -1.96, 9.79], [-4.99, -0.09, 9.91], [-6.65, -4.63, 10.81], [-6.65, -2.46, 10.86], [-6.64, -4.93, 12.93], [-6.64, -2.16, 12.98], [-4.98, -2.56, 13.91], [-4.98, -4.44, 14.03], [-4.98, -1.97, 15.68], [-4.98, -0.09, 15.8], [-6.64, -4.63, 16.72], [-6.64, -2.46, 16.77], [-6.64, -4.93, 18.85], [-6.64, -2.16, 18.89], [-4.98, -2.56, 19.82], [-4.98, -4.44, 19.94], [-4.98, -1.97, 21.59], [-4.98, -0.09, 21.71], [-6.64, -4.63, 22.64], [-6.64, -2.46, 22.69], [-6.63, -4.94, 24.76], [-6.62, -2.17, 24.79], [-4.98, -2.58, 25.75], [-4.98, -4.46, 25.88], [-4.98, -1.97, 27.55], [-4.98, -0.07, 27.65], [-6.65, -4.48, 28.58], [-6.75, -2.37, 28.49], [-3.33, -4.96, 7.11], [-3.33, -2.07, 7.14], [-1.67, -2.5, 7.98], [-1.67, -4.42, 8.12], [-1.67, -1.96, 9.79], [-1.67, -0.09, 9.91], [-3.33, -4.63, 10.81], [-3.33, -2.46, 10.86], [-3.32, -4.93, 12.93], [-3.32, -2.16, 12.98], [-1.66, -2.56, 13.91], [-1.66, -4.44, 14.03], [-1.66, -1.97, 15.68], [-1.66, -0.09, 15.8], [-3.32, -4.63, 16.72], [-3.32, -2.46, 16.77], [-3.32, -4.93, 18.85], [-3.32, -2.16, 18.89], [-1.66, -2.56, 19.82], [-1.66, -4.44, 19.94], [-1.66, -1.97, 21.59], [-1.66, -0.09, 21.71], [-3.32, -4.63, 22.64], [-3.32, -2.46, 22.69], [-3.33, -4.94, 24.76], [-3.34, -2.17, 24.79], [-1.66, -2.59, 25.63], [-1.66, -4.46, 25.84], [-1.65, -1.94, 27.34], [-1.65, -0.04, 27.49], [-3.31, -4.48, 28.58], [-3.2, -2.36, 28.49], [-3.33, -0.03, 7.11], [-6.65, -7.01, 7.14], [-4.99, -7.44, 7.98], [-4.99, -9.36, 8.12], [-4.99, -6.9, 9.79], [-4.99, -5.02, 9.91], [-6.65, -9.56, 10.81], [-6.65, -7.4, 10.86], [-6.64, -9.86, 12.93], [-6.64, -7.09, 12.98], [-4.98, -7.49, 13.91], [-4.98, -9.37, 14.03], [-4.98, -6.9, 15.68], [-4.98, -5.03, 15.8], [-6.64, -9.56, 16.72], [-6.64, -7.4, 16.77], [-6.64, -9.86, 18.85], [-6.64, -7.09, 18.89], [-4.98, -7.49, 19.82], [-4.98, -9.37, 19.94], [-4.98, -6.9, 21.59], [-4.98, -5.03, 21.71], [-6.64, -9.56, 22.64], [-6.64, -7.4, 22.69], [-6.66, -9.86, 24.75], [-6.65, -7.07, 24.82], [-4.98, -7.46, 25.74], [-4.98, -9.33, 25.74], [-4.98, -6.93, 27.55], [-4.98, -5.0, 27.7], [-6.57, -9.58, 28.45], [-6.63, -7.52, 28.64], [-6.65, -0.03, 7.11], [-3.33, -7.01, 7.14], [-8.31, -7.44, 7.98], [-8.31, -9.36, 8.12], [-8.31, -6.9, 9.79], [-8.31, -5.02, 9.91], [-3.33, -9.56, 10.81], [-3.33, -7.4, 10.86], [-3.32, -9.86, 12.93], [-3.32, -7.09, 12.98], [-8.3, -7.49, 13.91], [-8.3, -9.37, 14.03], [-8.3, -6.9, 15.68], [-8.3, -5.03, 15.8], [-3.32, -9.56, 16.72], [-3.32, -7.4, 16.77], [-3.32, -9.86, 18.85], [-3.32, -7.09, 18.89], [-8.3, -7.49, 19.82], [-8.3, -9.37, 19.94], [-8.3, -6.9, 21.59], [-8.3, -5.03, 21.71], [-3.32, -9.56, 22.64], [-3.32, -7.4, 22.69], [-9.94, -9.86, 24.75], [-3.31, -7.07, 24.82], [-8.3, -7.47, 25.77], [-8.3, -9.35, 25.86], [-8.3, -6.89, 27.6], [-8.3, -4.97, 27.65], [-3.39, -9.58, 28.45], [-3.32, -7.52, 28.64], [-1.64, -2.7, 46.65], [-4.96, -2.7, 46.66], [-4.96, -2.69, 43.57], [-1.65, -2.69, 43.57], [-1.64, -2.69, 40.39], [-4.96, -2.69, 40.39], [-4.96, -2.69, 37.23], [-1.64, -2.69, 37.23], [-1.64, -2.66, 34.12], [-4.96, -2.79, 33.96], [-4.97, -3.53, 30.9], [-1.65, -2.5, 30.87], [-4.96, -5.99, 46.65], [-8.29, -5.99, 46.66], [-8.28, -5.98, 43.57], [-4.97, -5.98, 43.57], [-4.96, -5.98, 40.39], [-8.29, -5.98, 40.39], [-8.29, -5.98, 37.23], [-4.96, -5.98, 37.23], [-4.96, -6.1, 34.12], [-8.29, -5.86, 34.11], [-8.29, -5.54, 30.95], [-4.97, -6.44, 30.96], [-8.28, -9.28, 46.65], [-4.96, -9.28, 46.66], [-4.96, -9.27, 43.57], [-8.29, -9.27, 43.57], [-8.29, -9.27, 40.39], [-4.96, -9.27, 40.39], [-4.96, -9.27, 37.23], [-8.29, -9.27, 37.23], [-8.29, -9.2, 33.94], [-4.96, -9.32, 34.14], [-4.97, -9.43, 30.97], [-8.29, -8.47, 30.97]], "largest_force_eV_per_A": 0.026}, "notes_on_the_results": {"warnings": ["In the slab of BaS, the elements' potentials have shifted from the bulk's by amounts that differ by 0.26 eV, and their mean places its edges."]}, "run_times": ["structure search with the learned potential PET-MAD and D3 (164 atoms): 289 s on 16 vCPUs (AMD EPYC).", "r²SCAN+rVV10 potentials and edges of a bulk crystal in our DFT code, 2 runs (2 to 8 atoms): 4 to 5 s each on 16 vCPUs (AMD EPYC).", "HSE06 band edges of a bulk crystal in our DFT code, 2 runs (2 to 8 atoms): 5 to 8 s each on 16 vCPUs (AMD EPYC).", "r²SCAN+rVV10 relaxation of a slab in our DFT code, 3 runs (36 to 164 atoms): 83 to 280 s each on 16 vCPUs (Intel Xeon).", "r²SCAN+rVV10 single point of a slab in our DFT code, 3 runs (36 to 164 atoms): 20 to 162 s each on 16 vCPUs (Intel Xeon)."]}